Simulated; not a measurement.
{"formula": "FrRb2SiF7", "space_group": "P4/mbm", "property": "effective masses", "method": {"name": "r²SCAN without spin–orbit coupling or phonons, as the bare bands' conductivity masses, averaged over each edge's carriers at 300 K", "program": "The DFT code and BoltzTraP2 26.3.1", "known_error": "In our tests against HSE06 with spin–orbit coupling, r²SCAN's mean masses were 8% off for the electrons of 12 semiconductors and 13% off for the holes of nine, which were mostly too light."}, "notes": ["A carrier's mass is the harmonic mean over directions.", "The distance to the next band is the least at one k-point, among the states within 0.1 eV of the edge.", "Spin–orbit coupling on its heavy atoms can change the masses markedly.", "Values are capped at 50 mₑ. A heavier mass is only rough, and the interpolation's noise can make it far too light.", "The remaining notes are on the crystal's structure and ground state.", "Nearly all the compounds of Fr from which the hull is built are copies of like elements' compounds, so a missing competing phase is likelier than usual.", "The gap of a halide in r²SCAN is typically 25 to 35% too narrow, by our tests.", "With spin–orbit coupling a gap in r²SCAN is usually too narrow, so it needn't be nearer the real one than the gap without."], "structure": {"cell": {"a": 8.111, "c": 5.89}, "sites": [["Fr", "2a", 0, 0, 0], ["Rb", "4h", 0.1939, 0.6939, 0.5], ["Si", "2d", 0, 0.5, 0], ["F", "2b", 0, 0, 0.5], ["F", "4g", 0.1472, 0.6472, 0], ["F", "8k", 0.3958, 0.8958, 0.2062]], "relaxed_in": "r²SCAN", "starting_structure": "a guess, made by putting other elements into another crystal's structure, with its cell estimated from like compounds, by learned potentials and a fit to DFT's volumes"}, "values": {"electron_mass_mₑ": 0.46, "electron_masses_by_direction_mₑ": {"in the ab plane": 0.46, "along c": 0.45}, "electron_density_of_states_mass_mₑ": 0.45, "effective_density_of_conduction_states_at_300_K_per_cm3": 7.6e+18, "conduction_bottom_at": "Γ", "distance_to_the_next_conduction_band_eV": 1.76, "hole_mass_mₑ": 1.5, "hole_masses_by_direction_mₑ": {"in the ab plane": "over 50", "along c": 0.51}, "hole_density_of_states_mass_mₑ": 10, "effective_density_of_valence_states_at_300_K_per_cm3": 8.2e+20, "valence_top_at": "Γ", "distance_to_the_next_valence_band_eV": 0.0}, "ground_state": {"method": "r²SCAN", "program": "dft", "energy_above_hull_meV_per_atom": 0, "magnetic_order": "none"}, "notes_on_the_results": {"notes": ["Holes, whose edge lies at Γ: 1900 mₑ in the ab plane and 0.51 along c, with a harmonic mean of 1.52. Their density-of-states mass, with all bands and valleys, is 10.3 mₑ. At the edge's own wavevector, the next band lies 0.01 eV lower. Among the states within 0.1 eV of the edge, that vertical distance falls to zero."]}, "run_times": {"this_property": ["r²SCAN single point with band energies, 5 runs (22 atoms, 24 k-points): from 14 s (bands at 24 k-points) to 74 s (bands at 227 k-points) on 16 vCPUs, summing to 3.7 min.", "r²SCAN single point with band energies (22 atoms, 24 k-points, bands at 1 k-point): 24 s on 4 vCPUs (Intel Xeon).", "BoltzTraP2, band interpolation and Boltzmann transport (22 atoms, 3 bands, 323 irreducible k-points): 2 s on 4 vCPUs (AMD EPYC).", "Together these used 61 vCPU-minutes."]}}